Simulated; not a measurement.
{"property": "wetting of a surface by a metal: the energies of its first pseudomorphic layers", "metal": "Ru", "substrate": "Ta(110)", "series": ["Whole layers on Ta(110), by the metal", "Whole layers of Ru, by the substrate"], "slab": "The slab was cut from the bulk crystal, and its lowest 2 atoms are held. Its cell has 8 atoms.", "method": "Plane-wave PAW DFT, with a dipole correction, a 17×15 k-mesh and 0.15 eV of Gaussian smearing, from which the energies are extrapolated to none. r²SCAN+rVV10 (cutoff 450 eV) chose the structures. PBEsol (420 eV), rev-vdW-DF2 (420 eV) and RPBE (420 eV) relaxed those again wherever they give a value, with no wider search. Each of these has its own lattice constant. In the DFT code each final energy had a search for lower electronic states with collinear spins, which doesn't try every magnetic order. There is no spin–orbit, zero-point or thermal term, and no vibrations were calculated. The free atom is in each method's lowest state, which needn't be the real atom's.", "search": "Each layer has one atom in the face's smallest cell. It was relaxed from each deep hollow of the best stack so far. Each method then relaxed the best again from a shifted start with no symmetry, while the other places may be saddles. The buried layer began as the first, with its atom and the substrate's top one swapped. The face's smallest cell allows nothing with a longer period, such as a slightly denser or looser layer, a dislocation, a ripple, or an alloy or antiferromagnetic order within a layer, any of which could lie lower. The clean face is unreconstructed too, which favours wetting where the real one reconstructs.", "definitions": "A layer's energy is the best stack's with it less the best without it, for each atom, over the unstrained bulk metal. If the first is negative, a whole layer is lower than large islands on this bare surface, so the metal wets it in equilibrium. If it's positive, this pseudomorphic layer alone doesn't wet.", "known_errors": "This method missed our own mark against measurements. In r²SCAN+rVV10 the first layer's sign gave the observed growth in 29 of 35 pairs, and wrongly said 'wets' in 1 and 'does not wet' in 5, while guessing that metals alone are wetted gets 29. Most of the latter misses are cobalt's. Real growth needn't be in equilibrium, and no nitride or carbide was among those pairs. On twelve of their own faces, metals' layers, which should be zero, were within 0.04 eV of it (about 1% of their cohesive energies). The smallest cell can hold a layer that isn't stable. Growing a stack layer by layer can miss a lower one. ", "layers'_energies_over_the_bulk_metal_eV": {"layer 1": {"r²SCAN+rVV10": -0.23, "PBEsol": -0.09, "rev-vdW-DF2": -0.14, "RPBE": -0.28}, "layer 2": {"r²SCAN+rVV10": 0.88, "PBEsol": 0.88, "rev-vdW-DF2": 0.83, "RPBE": 0.85}, "layer 3": {"r²SCAN+rVV10": 0.4, "PBEsol": 0.42, "rev-vdW-DF2": 0.39, "RPBE": 0.36}}, "agreement_on_the_sign": {"layer 1": "all 4 methods agree", "layer 2": "all 4 methods agree", "layer 3": "all 4 methods agree"}, "first_layer's_change_of_the_surface_energy_J_per_m2": {"r²SCAN+rVV10": -0.48, "PBEsol": -0.19, "rev-vdW-DF2": -0.28, "RPBE": -0.56}, "first_layer's_binding_against_free_atoms_eV": {"r²SCAN+rVV10": 6.9, "PBEsol": 7.86, "rev-vdW-DF2": 7.3, "RPBE": 6.25}, "first_layer_buried_under_the_substrate's_top_layer_over_lying_on_it_eV": {"r²SCAN+rVV10": 0.01, "PBEsol": -0.04, "rev-vdW-DF2": -0.02, "RPBE": 0.08}, "free_atom's_unpaired_electrons": {"r²SCAN+rVV10": 4.0, "PBEsol": 4.0, "rev-vdW-DF2": 4.0, "RPBE": 4.0}, "bulk_metal_cohesive_energy_eV": {"r²SCAN+rVV10": 6.67, "PBEsol": 7.77, "rev-vdW-DF2": 7.16, "RPBE": 5.98}, "in_r²SCAN+rVV10": {"surface_cell_ang": [[2.853, 0.0], [1.902, 2.69]], "bulk_metal": "hcp, with a = 2.697 Å and c = 4.253 Å", "principal_strains_of_the_layers_percent": {"against its own hcp (0001)": [22.2, -0.3], "against bcc (110) at the same volume per atom": [10.1, 10.1]}, "clean_slab": {"work_function_eV": 4.94}, "with 1 layer": {"neighbours_beneath_from_the_first_layer_up": ["2 Ta at 2.53 Å, and straight above Ta at a depth of 4.28 Å"], "bader_charges_from_the_first_layer_up_e": [-0.57], "Hirshfeld_moments_from_the_first_layer_up_muB": [0.7], "top_layer's_d_band_centre_within_-10_to_8_eV_of_the_Fermi_level_eV": -1.24, "work_function_eV": 4.35, "atoms_ang": ["Ta 0.000 0.000 2.000", "Ta 0.951 1.345 4.329", "Ta -0.001 0.001 6.643", "Ta 0.950 1.346 8.975", "Ta -0.001 0.001 11.310", "Ta 0.950 1.346 13.638", "Ta -0.002 0.002 15.962", "Ta 0.947 1.348 18.312", "Ru 1.898 2.693 20.237"]}, "with 2 layers": {"neighbours_beneath_from_the_first_layer_up": ["1 Ta at 2.64 Å, 1 Ta at 2.65 Å and 1 Ta at 3.02 Å", "1 Ru at 2.53 Å, 1 Ru at 2.57 Å and 1 Ru at 2.58 Å"], "top_layer's_other_places_over_this_one_eV": {"2 Ru at 2.59 Å, and straight above Ta at a depth of 4.05 Å": 0.18}, "bader_charges_from_the_first_layer_up_e": [-0.38, -0.07], "Hirshfeld_moments_from_the_first_layer_up_muB": [0.33, 0.97], "top_layer's_d_band_centre_within_-10_to_8_eV_of_the_Fermi_level_eV": -1.23, "work_function_eV": 4.8, "atoms_ang": ["Ta 0.000 0.000 2.000", "Ta 0.951 1.345 4.329", "Ta -0.001 0.001 6.644", "Ta 0.950 1.347 8.975", "Ta 0.003 0.000 11.310", "Ta 0.964 1.339 13.639", "Ta 0.006 0.000 15.962", "Ta 0.895 1.388 18.276", "Ru 1.745 2.807 20.342", "Ru 3.208 3.788 22.219"]}, "with 3 layers": {"neighbours_beneath_from_the_first_layer_up": ["2 Ta at 2.62 Å, and straight above Ta at a depth of 4.35 Å", "1 Ru at 2.63 Å and 2 Ru at 2.66 Å", "1 Ru at 2.53 Å and 2 Ru at 2.54 Å, and straight above Ru at a depth of 3.83 Å"], "bader_charges_from_the_first_layer_up_e": [-0.47, 0.05, -0.05], "Hirshfeld_moments_from_the_first_layer_up_muB": [-0.44, 0.15, 0.91], "top_layer's_d_band_centre_within_-10_to_8_eV_of_the_Fermi_level_eV": -1.34, "work_function_eV": 4.58, "atoms_ang": ["Ta 0.000 0.000 2.000", "Ta 0.951 1.345 4.329", "Ta 0.000 0.000 6.642", "Ta 0.949 1.347 8.975", "Ta -0.001 0.001 11.309", "Ta 0.954 1.344 13.634", "Ta 0.006 -0.003 15.970", "Ta 0.927 1.363 18.281", "Ru 1.858 2.721 20.322", "Ru 3.315 3.708 22.320", "Ru 6.638 5.392 24.157"]}, "with the buried layer": {"top_atoms_ang": ["Ta 0.948 1.347 13.638", "Ta -0.003 0.003 15.940", "Ru 0.947 1.348 18.026", "Ta 1.898 2.693 20.010"]}}, "run_times": ["r²SCAN+rVV10 relaxation of a bulk metal in the DFT code, 2 runs (1 to 2 atoms): 12 s each on 8 vCPUs (AMD EPYC).", "r²SCAN+rVV10 relaxation of a clean slab (8 atoms): 150 s on 16 vCPUs (AMD EPYC).", "r²SCAN+rVV10 relaxation of whole layers, with the search for lower states, in the DFT code, 9 runs (9 to 11 atoms): 324 to 1,096 s each on 8 vCPUs (AMD EPYC).", "r²SCAN+rVV10 relaxation of whole layers from a shifted start, with no symmetry, in the DFT code, 4 runs (9 to 11 atoms): 47 to 202 s each on 8 vCPUs (AMD EPYC).", "PBEsol relaxation of a bulk metal in the DFT code, 2 runs (1 to 2 atoms): 8 s each on 8 vCPUs (AMD EPYC).", "PBEsol relaxation of a clean slab (8 atoms): 16 s on 16 vCPUs (AMD EPYC).", "PBEsol relaxation of whole layers, with the search for lower states, in the DFT code, 4 runs (9 to 11 atoms): 105 to 283 s each on 8 vCPUs (AMD EPYC).", "PBEsol relaxation of whole layers from a shifted start, with no symmetry, in the DFT code, 4 runs (9 to 11 atoms): 42 to 157 s each on 8 vCPUs (AMD EPYC).", "rev-vdW-DF2 relaxation of a bulk metal in the DFT code, 2 runs (1 to 2 atoms): 9 to 11 s each on 8 vCPUs (AMD EPYC).", "rev-vdW-DF2 relaxation of a clean slab (8 atoms): 24 s on 16 vCPUs (AMD EPYC).", "rev-vdW-DF2 relaxation of whole layers, with the search for lower states, in the DFT code, 4 runs (9 to 11 atoms): 129 to 279 s each on 8 vCPUs (AMD EPYC).", "rev-vdW-DF2 relaxation of whole layers from a shifted start, with no symmetry, in the DFT code, 4 runs (9 to 11 atoms): 44 to 184 s each on 8 vCPUs (AMD EPYC).", "RPBE relaxation of a bulk metal in the DFT code, 2 runs (1 to 2 atoms): 8 to 9 s each on 8 vCPUs (AMD EPYC).", "RPBE relaxation of a clean slab (8 atoms): 25 s on 16 vCPUs (AMD EPYC).", "RPBE relaxation of whole layers, with the search for lower states, in the DFT code, 4 runs (9 to 11 atoms): 114 to 200 s each on 8 vCPUs (AMD EPYC).", "RPBE relaxation of whole layers from a shifted start, with no symmetry, in the DFT code, 4 runs (9 to 11 atoms): 44 to 224 s each on 8 vCPUs (AMD EPYC).", "r²SCAN+rVV10 single point of a clean slab, with the search for lower states, in the DFT code (8 atoms): 138 s on 16 vCPUs (AMD EPYC).", "r²SCAN+rVV10 states of a free atom in the DFT code (1 atoms): 40 s on 8 vCPUs (AMD EPYC).", "PBEsol single point of a clean slab, with the search for lower states, in the DFT code (8 atoms): 59 s on 16 vCPUs (AMD EPYC).", "PBEsol states of a free atom in the DFT code (1 atoms): 14 s on 8 vCPUs (AMD EPYC).", "rev-vdW-DF2 single point of a clean slab, with the search for lower states, in the DFT code (8 atoms): 64 s on 16 vCPUs (AMD EPYC).", "rev-vdW-DF2 states of a free atom in the DFT code (1 atoms): 24 s on 8 vCPUs (AMD EPYC).", "RPBE single point of a clean slab, with the search for lower states, in the DFT code (8 atoms): 56 s on 16 vCPUs (AMD EPYC).", "RPBE states of a free atom in the DFT code (1 atoms): 16 s on 8 vCPUs (AMD EPYC)."]}